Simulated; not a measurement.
{"reaction": "RuOF4 + BH3 → RuH(BH2O)F4", "what": "Addition in the gas: the B–H bond of BH3 adds across Ru=O, with H going to Ru.", "about": "One reaction of two uncharged molecules in the gas. The first is a precursor for atomic layer or chemical vapour deposition, a fragment of one or the product of its earlier exchanges, and the other a co-reactant, etchant, by-product or radical that it may meet. Such reactions run where doses overlap, and are only analogues of those on a surface. The reaction was listed by rule, so the same pair may react faster in another way, and its molecules may never have been made. Each is taken as a monomer, though some, such as BH3 and many of Al's, dimerise. Formulas show which atoms are joined, and no multiple bonds.", "method": {"program": "PySCF 2.15.1, in Gaussian basis sets with density fitting. Elements beyond Kr have scalar-relativistic core potentials, and lighter ones no relativity.", "search": "The learned potential OrbMol-v2 searched each molecule's shapes, conformers and spins. It sought the path from random guesses with the bonds half made, and by drawing the free molecules together, and followed each saddle down on both sides. Isomers of one complex are taken to interconvert freely.", "structures": "The lowest few forms of each molecule and the lowest path's saddles were relaxed in ωB97X-D3(BJ), in def2-TZVP with def2-SVP on C and H. So were that path's intermediates, and the reactants' complex and the deepest one where the potential binds them by over 34 kJ/mol, in one whole spin. That functional also gave the harmonic vibrations (by finite differences), the dipoles, the Mayer bond orders and the Hirshfeld charges, whose free atoms are spherical, spin-restricted Hartree–Fock ones. A structure that is marked as repeated is ωB97X-V's instead, as are its vibrations.", "energies": "Single points on those structures in def2-TZVPD, with no counterpoise correction. ωB97M-V is the main method, and each molecule has the spin that is lowest in it. Open shells are unrestricted, and so is a singlet saddle, pair's complex or molecule with a partly filled d shell, where ωB97X-D3(BJ) finds that lower. Those states were tested for stability only in that functional, from which the others start. The d⁰ molecules of Cr, Ru and Os were tested too, unless a doubt says otherwise, but are taken as open shells only where all four functionals prefer that by 8 kJ/mol or more, since exact exchange favours it. Other singlet molecules are restricted and untested. r²SCAN has no exact exchange, and usually puts barriers too low. Spin–orbit coupling is left out, but for the levels of free O, OH and halogen atoms, which are from separate first-order PBE0 runs in our DFT code.", "thermal_terms": "Ideal gases at 1 bar, of rigid rotors with unscaled harmonic vibrations, each in one conformer. The entropy of modes under about 100 cm⁻¹ is damped by Grimme's formula. All the methods share these terms."}, "known_errors": ["Against measurements on small molecules, ωB97M-V missed three of our five marks. Its reaction enthalpies are off by 7 kJ/mol on average (8%) in 27 cases with no transition metal, which passed, and by 20 (24%) in 14 with one, which missed. Its 16 rates of abstraction are off threefold on average, which passed. Its 12 other rates are off twentyfold, and their changes between like cases by 106%, which missed. The worst are its only two of transition metals: Ti(NMe2)4 with NH3 is ten million times too slow, for no known reason, and Fe(CO)4 with H2, which changes spin, 20,000 times too fast. Its 20 activation energies are off by 7 kJ/mol (42%), which missed. In that order CCSD(T), which lacks that Ti case, is off by 6%, 16%, elevenfold, eightfold and 21%. Four more cases have no calculated rate. Nearly all the rates are of silanes and germanes, and none is of Mo, W, Ru, Rh or Ir, nor of an exchange between centres, a silylation, an addition to an oxo or a transfer of O.", "In 47 random cases with a rate, most of them small, a separate search from other random starts gave one over ten times higher in 1 (2%), by 300,000 times, and over ten times lower in 2.", "DFT refines only the potential's lowest saddle for a stage, unless that fails. "], "molecules": {"RuOF4": {"spin": "singlet", "other_spins_over_it_kJ_mol": {"triplet": {"ωB97M-V": 39.7, "PW6B95-D3(BJ)": 29.9, "PBE0-D3(BJ)": 22.1, "r²SCAN-D4": 12.0}}, "charges_e": ["Ru +1.00"], "dipole_D": 2.36, "symmetry_number": 4}, "BH3": {"spin": "singlet", "reacting_bonds": ["B–H 1.20 Å, order 0.98"], "charges_e": ["B +0.18"], "dipole_D": 0.0, "symmetry_number": 6}, "RuH(BH2O)F4": {"repeated": "So it was repeated in ωB97X-V, which gave any structure and vibrations here. ", "spin": "triplet", "reacting_bonds": ["Ru–H 1.55 Å, order 0.93", "B–O 1.28 Å, order 1.63"], "charges_e": ["Ru +0.82", "B +0.25"], "dipole_D": 3.6, "symmetry_number": 1}}, "the_parted_bond_in_the_product": "B–H 5.19 Å, order 0.00", "reaction_enthalpy_at_298_K_kJ_mol": {"ωB97M-V": -165.3, "PW6B95-D3(BJ)": -163.9, "PBE0-D3(BJ)": -168.6, "r²SCAN-D4": -159.0, "range": "9.6 kJ/mol, 6% of their mean size", "signs": "agree"}, "of_which_zero_point_kJ_mol": -3.7, "reaction_entropy_at_298_K_J_mol_K": -71.1, "ωB97M-V_reaction_free_energy_at_1_bar_kJ_mol": {"100 °C": -137.8, "200 °C": -129.6, "300 °C": -121.4, "400 °C": -113.4}, "paths": [{"whole_spin": "singlet", "tries": 192, "path": "The lowest found, which DFT didn't confirm whole, so it has no rate. A lower one may exist.", "stages": [{"no_saddle_in_DFT": "The potential has one between the reactants' complex and an intermediate with both the old and the new bonds. DFT converged one from it, but its descents didn't reach those minima.", "electronic_energy_of_the_potentials_saddle_over_the_free_reactants_kJ_mol": {"ωB97M-V": 20.1, "PW6B95-D3(BJ)": 1.6, "PBE0-D3(BJ)": 0.3, "r²SCAN-D4": -11.3, "range": "31.4 kJ/mol, 377% of their mean size", "signs": "differ"}}, {"no_saddle_in_DFT": "The potential has one between an intermediate with both the old and the new bonds and the product. DFT converged one from it, but its descents didn't reach those minima.", "electronic_energy_of_the_potentials_saddle_over_the_free_reactants_kJ_mol": {"ωB97M-V": -8.2, "PW6B95-D3(BJ)": -25.9, "PBE0-D3(BJ)": -30.4, "r²SCAN-D4": -42.1, "range": "33.9 kJ/mol, 127% of their mean size", "signs": "agree"}}], "lowest_complexes_found": [{"what": "an intermediate with both the old and the new bonds", "enthalpy_over_the_free_reactants_at_298_K_kJ_mol": {"ωB97M-V": -22.0, "PW6B95-D3(BJ)": -42.1, "PBE0-D3(BJ)": -48.9, "r²SCAN-D4": -62.5, "range": "40.5 kJ/mol, 92% of their mean size", "signs": "agree"}, "entropy_at_298_K_J_mol_K": -138.1, "parting": ["B–H 1.62 Å, order 0.25"], "forming": ["Ru–H 1.64 Å, order 0.65", "B–O 1.42 Å, order 0.91"], "other_bonds_between_the_two": ["Ru–B 2.49 Å, order 0.19"], "charge_on_the_first_reactants_atoms_e": -0.13, "spin_on_them": -0.01}]}, {"whole_spin": "triplet", "tries": 240, "path": "None was found, which doesn't show that the reaction is slow."}], "doubts": ["Some of these results are doubtful; see the notes after them."], "notes_on_the_results": {"doubts": ["RuH(BH2O)F4 mixes spins (⟨S²⟩ is 3.02 in ωB97M-V, for 2), so one determinant describes it poorly, and nothing was projected out.", "In ωB97X-D3(BJ) RuH(BH2O)F4 has a singlet form at least 164 kJ/mol lower, in which a new F–H bond has formed and a ligand has left the Ru, so it may not last.", "A complex mixes spins (⟨S²⟩ is 0.69 in ωB97M-V, for 0), so one determinant describes it poorly, and nothing was projected out.", "On the potential the singlet saddle's descent towards the reactants stops in a strained form, about 21 kJ/mol over them. The way between the two wasn't sought, so the barrier may be higher."]}, "run_times": ["search over shapes, conformers and spins, with the learned potential OrbMol-v2, 3 runs (4 to 10 atoms): 12 to 70 s each on 4 vCPUs (AMD EPYC, Intel Xeon).", "ωB97X-D3(BJ) relaxations and vibrations, and single points in four functionals, in PySCF (6 atoms): 3,253 s on 16 vCPUs (AMD EPYC).", "ωB97X-D3(BJ) relaxations and vibrations, and single points in four functionals, in PySCF (4 atoms): 14 s on 4 vCPUs (AMD EPYC).", "ωB97X-D3(BJ) relaxations and vibrations, and single points in four functionals, in PySCF (10 atoms): 1,875 s on 8 vCPUs (AMD EPYC).", "search for a reaction's path, with the learned potential OrbMol-v2, 4 runs (10 atoms): 239 to 440 s each on 16 vCPUs (AMD EPYC).", "ωB97X-D3(BJ) saddle search and vibrations, and single points in four functionals, in PySCF, 2 runs (10 atoms): 4,936 to 4,985 s each on 8 vCPUs (AMD EPYC, Intel Xeon).", "ωB97X-D3(BJ) relaxation of a complex, its vibrations, and single points in four functionals, in PySCF (10 atoms): 1,037 s on 8 vCPUs (AMD EPYC).", "ωB97X-V relaxations and vibrations, and single points in four functionals, in PySCF (10 atoms): 764 s on 32 vCPUs (AMD EPYC)."]}